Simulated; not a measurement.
{"material": "P2₁/m MoTe₂(001) on Pmn2₁ Cu₂CdSiSe₄(110)", "family": "metals on semiconductors and insulators", "design": {"substrate": "Cu2CdSiSe4", "film": "MoTe2 P2_1/m", "fit": 1}, "method": "One abrupt interface between two stoichiometric slabs in vacuum, at 0 K, with the film strained to the substrate. Indices are on the axes of each space group's standard setting. Each crystal was relaxed beforehand in r²SCAN+rVV10 in VASP. The learned potential PET-MAD ranked its faces and endings, and with D3 chose the arrangement, and but for magnetic metals and some other magnets set the film's thinning and inner displacements and each slab's far face, which DFT holds as they are. r²SCAN+rVV10 in our DFT code (PAW, 480 eV, dipole correction) relaxed up to 6 Å on each side of the interface, and the same atoms of each slab alone, for up to three pairs of endings. The values are those of the pair with the highest work of separation less the cost of its two cuts, which is the potential's less what the bare slabs gain in DFT. Band edges are those of the unstrained bulk crystals in HSE06, plus any spin–orbit shift from r²SCAN in VASP, lined up by the atoms' potentials in each slab's middle, and followed to the interface along any field there.", "check_against_measurements": {"summary": "The barriers were compared with published measurements on 249 pairs, whatever face was measured and with a pair's two barriers related by its measured gap, and were 0.45 eV off for electrons and 0.53 for holes (root mean square), with the largest misses on wide gaps. Their differences between two substrates under one metal beat predicting none, though for electrons only narrowly without the gaps of over 5 eV, but those between two metals on one substrate didn't: they were 0.44 eV off against 0.38, though 70% of those measured at 0.2 eV or more had the right sign. The works were compared with those of 62 pairs, mostly from liquid drops on ceramics or glass and then raised by 28% (the median by which the solid metals' calculated surface energies exceed their liquids' measured surface tensions), and were 0.76 J/m² too high on average, most of all on nitrides, SiC and diamond, and their differences were worse than predicting none (1.04 against 0.54 J/m²). The dipole is unchecked. Where two metals' barriers were calculated to differ by 0.65 eV or more, the measured difference was typically a third of that, so a ranking of metals is the calculation's, and may not hold in real contacts. The 25 electron barriers that were calculated at 0.6 eV or less, with 1.5 eV or more for holes, were 0.5 eV too low on average. About a fifth of the library was added after this comparison: most of its magnets, ordered alloys and semimetals, every crystal of over 24 atoms, and those with Pr, Nd or a noble gas. Eleven electron barriers with those metals, seven of them Cr's, were then 0.77 eV off, or 0.43 without Cr on BN, which was 2.2 eV too low. Three more were stopped unfinished.", "properties": {"electron barrier": {"bar": "missed, with an error in a change of substrate of 0.63 eV, against a bar of 0.40 and 1.31 for predicting no change", "least_change_taken_as_resolved": "0.65 eV"}, "hole barrier": {"bar": "missed, with an error in a change of substrate of 0.80 eV, against a bar of 0.40 and 1.71 for predicting no change", "least_change_taken_as_resolved": "0.8 eV"}}, "failed": {"a barrier's change between two metals on one substrate": "an error of 0.44 eV, against a bar of 0.40 and 0.38 for predicting no change", "work of separation": "an error in a change of 1.04 J/m², against a bar of 0.45 and 0.54 for predicting no change"}}, "known_limit": "Against measurements of liquid metals on crystals with a gap, this method's works of separation did worse than predicting no change. They are those of ideal, clean faces, and can be many times the measured ones, above all on diamond, SiC and nitrides.", "warnings": ["Nothing tests how far the two crystals would react in time, or whether this interface could be grown. Other faces, endings or oxygen contents can give very different values."], "caution": "Some of these results are doubtful; see the notes after them.", "substrate": {"formula": "Cu2CdSiSe4", "space_group": "Pmn2_1", "lattice_lengths_A": [7.989, 6.775, 6.556], "face": "(110)", "cells_in_the_ending": 1, "outer_planes_before_relaxing": "CdSe, CuSe at 0.4 Å, CuSe at 1.3 Å, SiSe at 1.8 Å", "on_the_relaxed_bare_face": "each element's outermost atom lies at a depth of 0.0 Å for Se, 0.8 Å for Cd, 1.0 Å for Cu and 1.7 Å for Si", "hse06_gap_eV": 1.57, "r2scan_rvv10_gap_without_spin_orbit_coupling_eV": 0.8, "spin_orbit_coupling_included": true, "bare_ionisation_energy_eV": 5.45, "bare_electron_affinity_eV": 3.88}, "film": {"formula": "MoTe2", "space_group": "P2_1/m", "lattice_lengths_A": [6.331, 3.497, 14.167], "face": "(001)", "cells_in_the_ending": 1, "outer_planes_before_relaxing": "Te, Te at 0.6 Å, Mo₂ at 2.1 Å", "on_the_relaxed_bare_face": "each element's outermost atom lies at a depth of 0.0 Å for Te and 1.9 Å for Mo", "note": "The lattice lengths are the unstrained crystal's, and the bare levels the strained film's.", "bare_work_function_eV": 4.71}, "fit": "3 cells of MoTe₂(001) on 1 of Cu₂CdSiSe₄(110), with [100] along [001], in 68.7 Å² and 116 atoms; the film is strained by +3.6% and −0.2% in the plane and −1.7% along its normal", "values": {"electron_barrier_eV": 1.05, "hole_barrier_eV": 0.52, "work_of_separation_J_per_m2": 0.27, "shortest_distance_across_A": 3.02, "interface_dipole_eV": -0.22}, "standard_errors": {"electron_barrier_eV": 0.2, "hole_barrier_eV": 0.2, "interface_dipole_eV": 0.2}, "definitions": {"electron_barrier_eV": "The substrate's conduction edge less the Fermi level.", "hole_barrier_eV": "The Fermi level less the substrate's valence edge.", "work_of_separation_J_per_m2": "The energy to part the interface into two relaxed slabs, with the film still strained.", "shortest_distance_across_A": "The shortest distance between an atom of the substrate and one of the film.", "interface_dipole_eV": "How far joining raises the film's levels against the substrate's, from where a common vacuum level puts them.", "standard_errors": "Rough allowances for tied endings, a field in a slab, charge in r²SCAN's bands or a semimetal's gap on the k-mesh. They aren't statistical, and leave out the method's own error."}, "search": ["the learned potential PET-MAD, with D3's dispersion, relaxed 64 placings of 2 pairs of endings, and has a work of separation of 0.31 J/m² for this one", "Cu₂CdSiSe₄ ends, before relaxing and in one cell of its face, in CdSe, CuSe at 0.4 Å, CuSe at 1.3 Å, SiSe at 1.8 Å", "MoTe₂ ends, before relaxing and in one cell of its face, in Te, Te at 0.6 Å, Mo₂ at 2.1 Å"], "other_endings": ["in the same DFT with MoTe₂ ending in another arrangement of the same planes, which ranks 0.00 J/m² behind: electron barrier 1.05 eV, hole barrier 0.52 eV, dipole −0.22 eV and work of separation 0.27 J/m², with a bare work function of 4.71 eV for MoTe₂ and Te–Cd nearest across (its joined cell's furthest atom, of Te, moved 0.94 Å; less sure, for charge in r²SCAN's own bands)", "another pair of endings ties with the first, in this ranking or in the potential's alone, so its values could have come first"], "bonding": "shortest distance across 3.02 Å (Te–Cd, the film's atom first); contacts within 1.17 times their covalent radii and 0.7 Å of both atoms' shortest: Te–Cd 1.5 per nm² at 3.02 Å", "structure": {"cell_A": [[6.556, 0.0, 0.0], [0.0, 10.475, 0.0], [0.0, 0.0, 51.2]], "symbols": "Cd Se Cu Se Cu Se Si Se Se Si Se Cu Se Cu Se Cd Cd Se Cu Se Cu Se Si Se Se Si Se Cu Se Cu Se Cd Cd Se Cu Se Cu Se Si Se Se Si Se Cu Se Cu Se Cd Cd Se Cu Se Cu Se Si Se Se Si Se Cu Se Cu Se Cd Cd Se Cu Se Cu Se Si Se Se Si Se Cu Se Cu Se Cd Te Te Mo Mo Te Te Te Te Mo Mo Te Te Te Te Mo Mo Te Te Te Te Mo Mo Te Te Te Te Mo Mo Te Te Te Te Mo Mo Te Te", "substrate_atoms": 80, "positions_from_the_learned_potential_A": [[0.27, 10.16, 7.34], [2.7, 9.76, 6.53], [3.42, 1.25, 7.59], [5.62, 1.95, 7.06], [0.37, 6.19, 8.45], [2.52, 6.28, 7.65], [3.23, 8.33, 8.23], [5.54, 8.14, 8.34], [2.19, 2.75, 8.9], [6.46, 2.56, 9.08], [5.54, 4.61, 9.46], [3.09, 4.92, 9.5], [2.4, 9.07, 10.27], [6.55, 9.3, 10.2], [5.9, 1.08, 10.75], [3.24, 1.1, 10.72], [6.53, 5.53, 11.74], [2.63, 5.51, 11.75], [3.28, 7.8, 12.14], [5.67, 8.02, 12.16], [0.0, 1.91, 12.9], [2.39, 1.97, 13.12], [3.23, 4.08, 13.44], [5.52, 3.95, 13.59], [2.24, 8.82, 14.04], [6.5, 8.69, 14.19], [5.67, 0.32, 14.51], [3.28, 0.38, 14.73], [2.39, 4.74, 15.47], [0.0, 4.97, 15.5], [5.9, 7.25, 15.88], [3.25, 7.24, 15.9], [6.53, 1.15, 16.9], [2.63, 1.13, 16.92], [3.28, 3.42, 17.3], [5.67, 3.64, 17.32], [0.0, 8.0, 18.07], [2.39, 8.06, 18.29], [3.23, 10.18, 18.61], [5.52, 10.05, 18.76], [2.24, 4.43, 19.2], [6.5, 4.3, 19.36], [5.67, 6.42, 19.68], [3.28, 6.48, 19.9], [2.39, 0.36, 20.64], [0.0, 0.59, 20.66], [5.9, 2.87, 21.05], [3.25, 2.86, 21.06], [6.53, 7.24, 22.07], [2.63, 7.23, 22.09], [3.28, 9.51, 22.47], [5.67, 9.73, 22.49], [0.0, 3.62, 23.24], [2.39, 3.68, 23.45], [3.23, 5.79, 23.78], [5.52, 5.66, 23.93], [2.24, 0.05, 24.37], [6.5, 10.4, 24.52], [5.67, 2.04, 24.84], [3.28, 2.09, 25.06], [2.39, 6.46, 25.81], [0.0, 6.68, 25.83], [5.87, 8.93, 26.17], [3.23, 8.94, 26.21], [6.49, 2.86, 27.28], [2.6, 2.87, 27.25], [3.26, 5.17, 27.73], [5.65, 5.37, 27.6], [6.41, 9.45, 28.44], [2.27, 9.77, 28.54], [3.18, 1.39, 28.91], [5.46, 1.12, 29.01], [2.23, 6.1, 29.69], [6.46, 6.07, 29.64], [5.73, 8.1, 30.27], [3.52, 8.08, 29.57], [2.34, 1.9, 30.96], [0.17, 2.53, 30.35], [5.85, 4.53, 31.16], [3.24, 4.35, 31.42], [2.9, 6.39, 44.67], [6.16, 8.14, 44.08], [3.62, 8.14, 42.74], [1.24, 6.39, 42.55], [5.24, 6.4, 41.24], [1.94, 8.14, 40.62], [5.88, 8.13, 37.87], [2.65, 6.41, 37.26], [5.19, 6.41, 35.89], [1.01, 8.16, 35.77], [3.56, 8.17, 34.37], [0.36, 6.45, 33.81], [2.9, 2.9, 44.67], [6.16, 4.65, 44.08], [3.62, 4.65, 42.74], [1.24, 2.9, 42.55], [5.24, 2.9, 41.24], [1.94, 4.64, 40.62], [5.86, 4.67, 37.84], [2.62, 2.91, 37.26], [5.17, 2.9, 35.94], [1.01, 4.71, 35.76], [3.53, 4.66, 34.41], [0.34, 2.86, 33.9], [2.9, 9.89, 44.67], [6.16, 1.16, 44.08], [3.62, 1.16, 42.74], [1.24, 9.89, 42.55], [5.24, 9.89, 41.24], [1.94, 1.15, 40.62], [5.85, 1.16, 37.89], [2.65, 9.86, 37.29], [5.19, 9.87, 35.95], [1.01, 1.08, 35.81], [3.55, 1.12, 34.46], [0.3, 9.89, 33.82]], "relaxed_positions_A": [[0.27, 10.16, 7.34], [2.7, 9.76, 6.53], [3.42, 1.25, 7.59], [5.62, 1.95, 7.06], [0.37, 6.19, 8.45], [2.52, 6.28, 7.65], [3.23, 8.33, 8.23], [5.54, 8.14, 8.34], [2.19, 2.75, 8.9], [6.46, 2.56, 9.08], [5.54, 4.61, 9.46], [3.09, 4.92, 9.5], [2.4, 9.07, 10.27], [6.55, 9.3, 10.2], [5.9, 1.08, 10.75], [3.24, 1.1, 10.72], [6.53, 5.53, 11.74], [2.63, 5.51, 11.75], [3.28, 7.8, 12.14], [5.67, 8.02, 12.16], [0.0, 1.91, 12.9], [2.39, 1.97, 13.12], [3.23, 4.08, 13.44], [5.52, 3.95, 13.59], [2.24, 8.82, 14.04], [6.5, 8.69, 14.19], [5.67, 0.32, 14.51], [3.28, 0.38, 14.73], [2.39, 4.74, 15.47], [0.0, 4.97, 15.5], [5.9, 7.25, 15.88], [3.25, 7.24, 15.9], [6.53, 1.15, 16.9], [2.63, 1.13, 16.92], [3.28, 3.42, 17.3], [5.67, 3.64, 17.32], [0.0, 8.0, 18.07], [2.39, 8.06, 18.29], [3.23, 10.18, 18.61], [5.52, 10.05, 18.76], [2.24, 4.43, 19.2], [6.5, 4.3, 19.36], [5.67, 6.42, 19.68], [3.28, 6.48, 19.9], [2.39, 0.36, 20.64], [0.0, 0.59, 20.66], [5.9, 2.87, 21.05], [3.25, 2.86, 21.06], [6.53, 7.24, 22.07], [2.63, 7.23, 22.09], [3.28, 9.51, 22.47], [5.67, 9.73, 22.49], [0.0, 3.62, 23.24], [2.39, 3.68, 23.45], [3.23, 5.79, 23.78], [5.52, 5.66, 23.93], [2.24, 0.05, 24.37], [6.5, 10.4, 24.52], [5.67, 2.04, 24.84], [3.28, 2.09, 25.06], [2.39, 6.46, 25.81], [0.0, 6.68, 25.83], [5.88, 8.94, 26.18], [3.24, 8.94, 26.21], [6.51, 2.85, 27.26], [2.61, 2.88, 27.24], [3.26, 5.18, 27.71], [5.66, 5.36, 27.6], [6.46, 9.5, 28.43], [2.31, 9.77, 28.55], [3.19, 1.4, 28.9], [5.47, 1.14, 29.02], [2.25, 6.09, 29.68], [6.46, 6.08, 29.63], [5.75, 8.13, 30.23], [3.52, 8.06, 29.59], [2.35, 1.92, 30.95], [0.17, 2.55, 30.36], [5.87, 4.55, 31.2], [3.24, 4.36, 31.43], [2.98, 6.39, 44.83], [6.24, 8.14, 44.24], [3.69, 8.14, 42.9], [1.31, 6.39, 42.71], [5.31, 6.39, 41.4], [2.01, 8.13, 40.78], [5.85, 8.12, 37.89], [2.64, 6.39, 37.28], [5.18, 6.43, 35.91], [1.01, 8.15, 35.79], [3.55, 8.16, 34.39], [0.38, 6.43, 33.83], [2.98, 2.9, 44.83], [6.24, 4.65, 44.24], [3.69, 4.65, 42.9], [1.31, 2.9, 42.71], [5.31, 2.9, 41.4], [2.01, 4.64, 40.78], [5.83, 4.65, 37.85], [2.62, 2.9, 37.29], [5.17, 2.85, 35.95], [0.99, 4.66, 35.77], [3.5, 4.63, 34.42], [0.34, 2.85, 33.89], [2.98, 9.88, 44.83], [6.24, 1.15, 44.24], [3.69, 1.15, 42.9], [1.31, 9.88, 42.71], [5.31, 9.88, 41.4], [2.01, 1.15, 40.78], [5.84, 1.14, 37.91], [2.64, 9.86, 37.32], [5.19, 9.87, 35.97], [1.01, 1.11, 35.82], [3.54, 1.11, 34.45], [0.33, 9.88, 33.84]], "largest_force_eV_per_A": 0.027}, "notes_on_the_results": {"warnings": ["The Fermi level has reached r²SCAN's own valence band, whose carriers hold it back, so the barriers are less sure. The edges are read just behind the relaxed atoms.", "MoTe₂ has few states at its Fermi level, which its faces, strain or doping can therefore move, and it's calculated without spin–orbit coupling."]}, "run_times": ["structure search with the learned potential PET-MAD and D3 (116 atoms): 171 s on 16 vCPUs (Intel Xeon).", "r²SCAN+rVV10 potentials and edges of a bulk crystal in our DFT code (16 atoms): 9 s on 16 vCPUs (AMD EPYC).", "HSE06 band edges of a bulk crystal in our DFT code (16 atoms): 16 s on 16 vCPUs (AMD EPYC).", "r²SCAN+rVV10 relaxation of a slab in our DFT code, 5 runs (36 to 116 atoms): 43 to 1,200 s each on 16 vCPUs (Intel Xeon).", "r²SCAN+rVV10 single point of a slab in our DFT code, 3 runs (80 to 116 atoms): 346 to 579 s each on 60 vCPUs (Intel Xeon).", "r²SCAN+rVV10 single point of a slab in our DFT code, 2 runs (36 atoms): 95 to 128 s each on 16 vCPUs (Intel Xeon)."]}